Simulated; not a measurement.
{"property": "binding of a point defect to a dislocation", "host": "Ta", "host_structure": "bcc", "dislocation": "1/2⟨111⟩ edge dislocation", "burgers_vector": "1/2⟨111⟩, 2.84 Å long", "line": "⟨112⟩", "glide_plane": "{110}", "defect": "Si in place of Ta", "series": ["Substitutes for Ta, and its vacancy, at the 1/2⟨111⟩ edge dislocation in Ta, by defect", "Si in place of Ta at the dislocations of Ta, by dislocation", "Substitutional Si at the 1/2⟨111⟩ edge dislocation in bcc elements, by host"], "definition": "The defect's energy in the perfect crystal less that at its best place found at the core, each over the same cell without it, so that a positive value means attraction. The defect is defined by the atoms added and removed, and may take any shape.", "cell": "A periodic cell of 414 atoms, 8.0 Å long along the line, has two straight dislocations of opposite sign. Each lies 20 Å from the nearest other, and the cell was strained to cancel its mean normal stresses across the line, which leaves shear stresses of up to 0.3 GPa. One dislocation takes the defect.", "method": "Plane-wave PAW DFT in our DFT code, at 0 K, with no vibrations or spin–orbit coupling. Every run has a cutoff of 330 eV (the middle of its fade, and below the program's default for many elements), with our DFT code's larger frozen core for Ta, and Gaussian smearing of 0.25 eV. PBEsol relaxed the structures, at its own lattice. The values in r²SCAN and RPBE are single points on those, scaled to each one's own volume. Each supercell's energy follows our DFT code's search for lower electronic states, magnetic ones included. The reference is a perfect supercell of 216 atoms with the same length along the line. Forces are under 0.02 eV/Å, with the atoms over 11 Å across the line from the defect held, on a 1×1×2 k-mesh that is shifted by a quarter step. Half-shifted meshes of 2×2×8 and 3×3×8 in the two cells, run from the same moments with no new search, change PBEsol's binding by -0.06 eV, which is added to each method's value. They also decide between places within 0.08 eV.", "search": "At the core the learned potential PET-MAD made 47 relaxations, from unlike sites and from random leaps. DFT relaxed 6 structures: the lowest of those and some sites picked for their strain or bonding. The perfect crystal was searched likewise, with 1 in DFT.", "known_errors": "This kind of calculation narrowly missed its check against measurements. r²SCAN gave 9 of 13 bindings within a factor of 1.5 (median error 18%), while H in Al, N in Fe, O in Ta and Ag in Al were 36 to 70% too weak. Differences between like cases had 13 of 16 signs right, but a median error of 53%, where 50% was allowed. That covers only the hosts Al, Fe, Ni, Cu, Ag, Ta and W. In a test with embedded-atom potentials, this cell bound a vacancy 8% more strongly in W and 2% more strongly in Fe than a cell over twice as wide. In 5 DFT repeats, a line at least half as long again changed the binding by 0.015 eV (3%) on average. In 11 random cases, a search twice as wide and from another seed changed none by over 0.03 eV (3%). On nine bindings in Al, Cu, Mo and W, eight of them in smaller cells, r²SCAN in VASP differed by 0.012 eV (2%) on average, and by at most 0.035 eV (9%). On 27 in Al, Nb and Ta it differed by 0.029 eV (4%) on average, and most for Fe, whose moments differed too: by 0.12 eV (14%) in Ta, and by 0.23 eV in Nb, where our DFT code found no binding. In 58 tests of r²SCAN, PBEsol and RPBE on small cells, these settings gave forces within 0.5% of those at 600 eV with the default cores.", "binding_energy_eV": {"PBEsol": 1.02, "r²SCAN": 1.03, "RPBE": 1.0}, "agreement": "All find attraction. They span 0.03 eV, or 3% of their mean size.", "by_place": {"about": "PBEsol's binding at each unlike place that it relaxed, on the relaxations' mesh, plus the finer meshes' change of the best place's binding. So the other rows can be 0.1 eV off.", "columns": ["x from the core's middle (Å)", "y", "the clean site's volume (% over the crystal's)", "nearest atoms", "binding (eV)"], "rows": [[0.0, -0.8, -2.7, "12 Ta at 2.53–3.13 Å", 1.02], [-0.9, -0.8, -3.2, "11 Ta at 2.53–3.08 Å", 1.01], [-1.8, -0.8, -3.3, "11 Ta at 2.53–3.12 Å", 0.96], [0.0, -3.3, -3.8, "12 Ta at 2.67–3.14 Å", 0.24], [-14.5, 0.0, -0.3, "14 Ta at 2.80–3.28 Å", -0.01, "between the dislocations"], [1.1, 1.8, 11.5, "10 Ta at 2.65–3.04 Å", -0.06]]}, "structures_in_PBEsol": {"about": "Of the main states. Atoms are given in Å from the guest, with z along the line, and at the core y normal to {110}. The crystal's nearest neighbours are 2.84 Å apart. A Löwdin charge depends on its basis, and suits only a comparison of the two places.", "clean_core": {"atoms_unlike_the_crystal's_by_common_neighbour_analysis_in_8.04_ang_of_line": {"other": 13}}, "at_the_core": {"ang_from_the_core's_middle": 0.8, "side": "the extra half-plane's (compressed)", "clean_site's_Voronoi_volume_percent_over_the_crystal's": -2.7, "nearest_atoms": "12 Ta at 2.53–3.13 Å", "ang_off_its_site": 0.18, "host_atoms_that_moved_over_0.3_bonds": 0, "Lowdin_charge_e": -0.26, "moment_added_to_the_cell_muB": 0.0, "atoms": ["Si 0.00 0.00 0.00", "Ta -2.51 0.31 -0.14", "Ta 2.51 0.30 0.15", "Ta 0.89 -2.21 -1.32", "Ta -0.90 -2.21 1.32", "Ta 0.49 2.50 1.33", "Ta -0.51 2.50 -1.33", "Ta 0.87 0.14 2.75", "Ta -0.86 0.14 -2.75", "Ta 1.68 0.22 -2.48", "Ta -1.68 0.22 2.49", "Ta 1.80 -2.17 1.35", "Ta -1.80 -2.17 -1.35", "Ta 2.75 2.68 -1.32", "Ta -2.75 2.69 1.32"]}, "in_the_perfect_crystal": {"nearest_atoms": "14 Ta at 2.82–3.27 Å", "ang_off_its_site": 0.0, "host_atoms_that_moved_over_0.3_bonds": 0, "Lowdin_charge_e": -0.32, "moment_added_to_the_cell_muB": 0.0, "atoms": ["Si 0.00 0.00 0.00", "Ta -2.82 0.01 0.00", "Ta 0.94 -2.30 -1.33", "Ta 2.82 0.00 0.00", "Ta -0.94 2.31 1.33", "Ta -0.94 -2.31 1.34", "Ta 0.94 2.31 -1.34", "Ta -0.94 0.00 -2.68", "Ta 0.94 0.00 2.68", "Ta -1.88 -2.30 -1.34", "Ta -1.88 0.00 2.66", "Ta 1.89 2.30 1.34", "Ta 1.89 0.00 -2.66", "Ta 1.89 -2.31 1.34", "Ta -1.89 2.31 -1.34"]}}, "run_times": ["PBEsol relaxation of the host alone in the dipole's cell, with a search for lower electronic states, in our DFT code (414 atoms): 88 s on one H200.", "a search of a defect's sites and shapes, with the learned potential PET-MAD, 2 runs (216 to 414 atoms): 61 to 181 s each on 16 vCPUs (AMD EPYC, Intel Xeon).", "PBEsol relaxation of the defect in the dipole's cell, with a search for lower electronic states, in our DFT code, 6 runs (414 atoms): 82 to 90 s each on one H100.", "PBEsol single point of the host alone in the dipole's cell, on a finer mesh, in our DFT code (414 atoms): 34 s on one H100.", "PBEsol single point of the defect in the dipole's cell, on a finer mesh, in our DFT code, 3 runs (414 atoms): 32 to 35 s each on one H100.", "r²SCAN single point of the defect in the dipole's cell, with a search for lower electronic states, in our DFT code (414 atoms): 117 s on one H100.", "r²SCAN single point of the host alone in the dipole's cell, with a search for lower electronic states, in our DFT code (414 atoms): 118 s on one H100.", "RPBE single point of the defect in the dipole's cell, with a search for lower electronic states, in our DFT code (414 atoms): 68 s on one H100.", "RPBE single point of the host alone in the dipole's cell, with a search for lower electronic states, in our DFT code (414 atoms): 64 s on one H200.", "PBEsol relaxation of the host alone in the perfect supercell, with a search for lower electronic states, in our DFT code (216 atoms): 687 s on 16 vCPUs (AMD EPYC).", "PBEsol relaxation of the defect in the perfect supercell, with a search for lower electronic states, in our DFT code (216 atoms): 32 s on one H100.", "PBEsol single point of the host alone in the perfect supercell, on a finer mesh, in our DFT code (216 atoms): 20 s on one H200.", "PBEsol single point of the defect in the perfect supercell, on a finer mesh, in our DFT code (216 atoms): 21 s on one H100.", "r²SCAN single point of the defect in the perfect supercell, with a search for lower electronic states, in our DFT code (216 atoms): 40 s on one H100.", "r²SCAN single point of the host alone in the perfect supercell, with a search for lower electronic states, in our DFT code (216 atoms): 1,145 s on 16 vCPUs (AMD EPYC).", "RPBE single point of the defect in the perfect supercell, with a search for lower electronic states, in our DFT code (216 atoms): 28 s on one H100.", "RPBE single point of the host alone in the perfect supercell, with a search for lower electronic states, in our DFT code (216 atoms): 814 s on 16 vCPUs (AMD EPYC)."]}